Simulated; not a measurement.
{"formula": "BaMn2C2", "space_group": "I4/mmm", "property": "plasma frequency and Fermi velocity", "method": {"name": "r²SCAN", "program": "The DFT code and BoltzTraP2 26.3.1", "known_error": "In our tests on 28 metals, its plasma frequencies missed the measured ones by 13% in the median and were mostly too high, most of all in the magnets Fe and FeSn, at 1.7 and 2.6 times the measured."}, "notes": ["BoltzTraP2 interpolated the bands from 244 irreducible k-points. The sums over the Fermi surface are at 300 K, without spin–orbit coupling. The plasma frequency is Drude's, unscreened. All electrons are taken to have one mean free path λ, which isn't calculated. Correlations that make electrons heavier are left out.", "These are the figures of the magnetic order that is given, and can change much with that order.", "The remaining notes are on the crystal's structure and ground state.", "r²SCAN can give a metal moments that are too large, or that the real one lacks, and can choose the wrong order."], "structure": {"cell": {"a": 3.693, "c": 11.207}, "sites": [["Ba", "2a", 0, 0, 0], ["Mn", "4d", 0, 0.5, 0.25], ["C", "4e", 0, 0, 0.3189]], "relaxed_in": "r²SCAN", "starting_structure": "a guess, made by putting other elements into a structure that a learned potential had relaxed, and scaling its cell"}, "values": {"plasma_frequency_eV": 2.56, "rms_fermi_velocity_1e5_m_per_s": 4.26, "resistivity_times_mean_free_path_1e-16_ohm_m2": 33.6, "lowest_plasma_frequency_eV": 2.21, "highest_plasma_frequency_eV": 2.72, "resistivity_times_mean_free_path_along_best_axis_1e-16_ohm_m2": 28.9, "resistivity_times_mean_free_path_along_worst_axis_1e-16_ohm_m2": 50.1}, "ground_state": {"method": "r²SCAN", "program": "dft", "energy_above_hull_meV_per_atom": 43, "magnetic_order": "antiferromagnetic"}, "notes_on_the_results": {"notes": ["The plasma frequency is 2.72 eV in the ab plane and 2.21 along c, with a root mean square of 2.56. On their own k-mesh, these sums have 0.21 states per eV and atom at the Fermi level.", "The resistivity times λ is 28.9 × 10⁻¹⁶ Ω m² in the ab plane and 50.1 along c, with a harmonic mean of 33.6."]}, "run_times": {"this_property": ["r²SCAN single point with band energies (5 atoms, 1,200 k-points, bands at 100 k-points, spin-polarised): 24 s on 4 vCPUs (AMD EPYC).", "r²SCAN single point with band energies, 2 runs (5 atoms, 1,200 k-points, spin-polarised): 16 s (bands at 244 k-points) and 20 s (bands at 320 k-points) on 16 vCPUs (AMD EPYC).", "BoltzTraP2, band interpolation and Boltzmann transport, 2 runs (5 atoms, 8 bands): 5 s (244 irreducible k-points) and 6 s (100 irreducible k-points) on 4 vCPUs (AMD EPYC).", "Together these used 12 vCPU-minutes."]}}